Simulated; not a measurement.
{"formula": "CsCe2Se5", "space_group": "Cmcm", "property": "orbital make-up of the electronic states", "method": {"name": "r²SCAN+rVV10, with Löwdin's projections of the states", "program": "our DFT code", "known_error": "In our tests on 61 crystals, our DFT code and VASP agreed within 0.05 eV on a centre and 1 point on a share nine times in ten, but another choice of orbitals often changes a share by 10 to 60% of itself, and typically moves a centre by 0.1 eV, or by 0.3 for an early metal's d and 0.7 for a metal's p."}, "notes": ["Our DFT code projects the states on free atoms' orbitals, made orthogonal by Löwdin's method, and our own script averages over energy, so counts and shares are approximate.", "A shell's centre is the mean energy of the middle 80% of its filled states, over all its element's atoms, and its marks are the means around their 10% and 90% points. Its count includes its share of the bonds, so a formally empty shell has one too.", "Energies are from the Fermi level, and states are counted down to −12 eV, or −17 for Cs 5p, Ce 5d and Se 4p. A shell may have gaps between its marks, so its centre is a mean and needn't be a level. Weight in a distant band can pull a mark far out, and the centre too.", "Densities of states are of both spins, and are converged to about 5%, except beside narrow peaks and in dips. Those at the Fermi level are averaged over about 0.1 eV, so beside a steep edge they take in its tail.", "The empty d shell of Cs isn't projected on, though those of Ca, Sr and Ba are. So the other atoms' figures take in part of that weight, and can read up to about a fifth higher than they would beside one of those three.", "Most metals' empty p shells aren't projected on, so their neighbours' counts and shares take in part of that weight.", "The d shell of Ce is wide enough to take in part of the neighbours' states, so its weight in the filled states and at the Fermi level can be too high.", "These states are calculated without spin–orbit coupling, which would split Ce 4f, Cs 5p and Se 4p.", "The remaining notes are on the crystal's structure and ground state.", "r²SCAN leaves the 4f electron of trivalent Ce at the Fermi level, which can make an insulator a metal. A partly filled 4f shell has several states in r²SCAN, and a calculation can end in one that is up to 0.1 eV per atom above the lowest.", "r²SCAN+rVV10 can give a metal moments that are too large, or that the real one lacks, and can choose the wrong order."], "caution": "The crystal's structure or ground state is in some doubt; see the notes after the results.", "values": {"filled_shells": {"Cs 5p": {"electrons_per_atom": 6.0, "centre_eV": -8.66, "lower_mark_eV": -8.9, "upper_mark_eV": -8.5}, "Ce 5d": {"electrons_per_atom": 2.0, "centre_eV": null, "lower_mark_eV": null, "upper_mark_eV": -1.6}, "Ce 4f": {"electrons_per_atom": 1.1, "centre_eV": -0.76, "lower_mark_eV": -2.1, "upper_mark_eV": 0.0}, "Se 4p": {"electrons_per_atom": 4.5, "centre_eV": -2.44, "lower_mark_eV": -4.1, "upper_mark_eV": -1.2}}, "states_at_the_fermi_level_per_eV_per_atom": 1.01, "mean_states_per_eV_per_atom_in_ranges_from_the_fermi_level": {"−1.5 to 0 eV": 0.53, "−0.3 to 0 eV": 0.43, "0 to 0.3 eV": 0.41, "0 to 1.5 eV": 1.95}, "shares_at_the_fermi_level_percent": {"Ce 4f": 98, "Se 4p": 1, "Ce 5d": 1}, "states_at_the_fermi_level_per_eV_per_atom_of_its_element": {"Ce 5d": 0.023, "Ce 4f": 3.99, "Se 4p": 0.015}}, "structure": {"cell": {"a": 4.221, "b": 21.589, "c": 11.209}, "sites": [["Cs", "4c", 0, 0.1596, 0.25], ["Ce", "4a", 0, 0, 0], ["Ce", "4c", 0, 0.3735, 0.25], ["Se", "4c", 0, 0.9728, 0.25], ["Se", "8f", 0, 0.2082, 0.6446], ["Se", "8f", 0, 0.4096, 0.5122]], "relaxed_in": "r²SCAN+rVV10", "starting_structure": "a guess, made by putting other elements into another crystal's structure, and relaxing or resizing it with learned potentials"}, "ground_state": {"method": "r²SCAN+rVV10", "program": "our DFT code", "energy_above_hull_meV_per_atom": 11, "magnetic_order": "ferrimagnetic", "kind_of_order_is_decided_in_this_method": false}, "notes_on_the_results": {"notes": ["Part of Ce 5d lies far down, among the s bands, which pull its lower mark down to −11.6 eV, and can pull its centre too, which comes out at −3.52 eV, so neither is given as a value.", "Within 1.5 eV of the Fermi level the density of states, per eV and atom and averaged over about 0.1 eV, is highest (4.88) at +1.15 eV. It stays above half of that from +0.98 to +1.33 eV. Unaveraged, it is under 0.002, as in a gap or a very light band, from about −0.68 to −0.13 eV.", "The remaining notes are on the crystal's structure and ground state.", "The magnetic order is undecided, since the lowest states are too close to rank with confidence."]}, "run_times": {"this_property": ["Our DFT code, r²SCAN+rVV10 single point with density of states (16 atoms, 324 k-points, 1,536-point k-mesh for the density of states, spin-polarised): 36 min on 32 vCPUs (Intel Xeon).", "Our DFT code, r²SCAN+rVV10 single point with density of states (16 atoms, 845 k-points, 1,536-point k-mesh for the density of states, spin-polarised): 19 min on 16 vCPUs (Intel Xeon).", "Together these used 24 vCPU-hours."]}}